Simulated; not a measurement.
{"series": "Reactions with SiH2Cl2 in the gas: exchange of ligands, by its Si–Cl, at a precursor's F", "what_changes": "the precursor, which may be a fragment of one or the product of its earlier exchanges, and may never have been made", "about": "These values are gathered from the members' own records, and the series may have further members that aren't given here. A pair of members is compared in the methods that have both. The methods disagree on it if two put it in opposite orders, each by more than any stated margin, and it's otherwise too close to tell if one is within that margin. Signs are counted likewise. A percentage is null where the mean size is within the margin. Agreement between methods doesn't show that they're right.", "quantities": [{"quantity": "the reaction's enthalpy at 298 K, in kJ/mol", "methods_and_checks": ["Single points in def2-TZVPD in PySCF, on ωB97X-D3(BJ) structures (or in a few cases ωB97X-V's) that the learned potential OrbMol-v2 proposed, with harmonic thermal terms. Each is one reaction of free molecules in the gas, which was listed by rule, and the pair may react faster in another way. Against measurements on small molecules, ωB97M-V missed three of our five marks. Its reaction enthalpies are off by 7 kJ/mol on average (8%) in 27 cases with no transition metal, which passed, and by 20 (24%) in 14 with one, which missed. Its 16 rates of abstraction are off threefold on average, which passed. Its 12 other rates are off twentyfold, and their changes between like cases by 106%, which missed. The worst are its only two of transition metals: Ti(NMe2)4 with NH3 is ten million times too slow, for no known reason, and Fe(CO)4 with H2, which changes spin, 20,000 times too fast. Its 20 activation energies are off by 7 kJ/mol (42%), which missed. In that order CCSD(T), which lacks that Ti case, is off by 6%, 16%, elevenfold, eightfold and 21%. Four more cases have no calculated rate. Nearly all the rates are of silanes and germanes, and none is of Mo, W, Ru, Rh or Ir, nor of an exchange between centres, a silylation, an addition to an oxo or a transfer of O."], "members": [{"member": "AlF3 + SiH2Cl2 → AlClF2 + SiH2ClF", "note": "Its own record has doubts.", "ωB97M-V": -22.2, "PW6B95-D3(BJ)": -21.0, "PBE0-D3(BJ)": -19.2, "r²SCAN-D4": -22.6}, {"member": "GaF3 + SiH2Cl2 → GaClF2 + SiH2ClF", "note": "Its own record has doubts.", "ωB97M-V": -79.1, "PW6B95-D3(BJ)": -78.7, "PBE0-D3(BJ)": -75.6, "r²SCAN-D4": -78.6}, {"member": "HfF4 + SiH2Cl2 → HfClF3 + SiH2ClF", "ωB97M-V": -22.5, "PW6B95-D3(BJ)": -23.2, "PBE0-D3(BJ)": -19.7, "r²SCAN-D4": -23.0}, {"member": "InF3 + SiH2Cl2 → InClF2 + SiH2ClF", "ωB97M-V": -105.3, "PW6B95-D3(BJ)": -106.2, "PBE0-D3(BJ)": -102.4, "r²SCAN-D4": -103.9}, {"member": "IrF6 + SiH2Cl2 → IrClF5 + SiH2ClF (IrF6 as a quartet) (IrClF5 as a quartet)", "note": "Its own record has doubts.", "ωB97M-V": -74.1, "PW6B95-D3(BJ)": -84.0, "PBE0-D3(BJ)": -77.1, "r²SCAN-D4": -78.0}, {"member": "MoF5 + SiH2Cl2 → MoClF4 + SiH2ClF", "ωB97M-V": -44.6, "PW6B95-D3(BJ)": -50.5, "PBE0-D3(BJ)": -45.3, "r²SCAN-D4": -47.6}, {"member": "MoF6 + SiH2Cl2 → MoClF5 + SiH2ClF", "ωB97M-V": -10.0, "PW6B95-D3(BJ)": -20.4, "PBE0-D3(BJ)": -14.4, "r²SCAN-D4": -16.4}, {"member": "MoO2F2 + SiH2Cl2 → MoO2ClF + SiH2ClF", "ωB97M-V": -42.0, "PW6B95-D3(BJ)": -46.3, "PBE0-D3(BJ)": -42.0, "r²SCAN-D4": -43.0}, {"member": "MoOF4 + SiH2Cl2 → MoOClF3 + SiH2ClF", "ωB97M-V": -22.4, "PW6B95-D3(BJ)": -28.9, "PBE0-D3(BJ)": -23.8, "r²SCAN-D4": -24.6}, {"member": "NbF5 + SiH2Cl2 → NbClF4 + SiH2ClF", "ωB97M-V": -13.1, "PW6B95-D3(BJ)": -18.3, "PBE0-D3(BJ)": -13.4, "r²SCAN-D4": -16.3}, {"member": "PtF6 + SiH2Cl2 → PtClF5 + SiH2ClF (PtF6 as a triplet) (PtClF5 as a triplet)", "note": "Its own record has doubts.", "ωB97M-V": -123.5, "PW6B95-D3(BJ)": -128.4, "PBE0-D3(BJ)": -119.5, "r²SCAN-D4": -116.1}, {"member": "ReF6 + SiH2Cl2 → ReClF5 + SiH2ClF", "note": "Its own record has doubts.", "ωB97M-V": -32.4, "PW6B95-D3(BJ)": -40.2, "PBE0-D3(BJ)": -35.1, "r²SCAN-D4": -37.4}, {"member": "RhF6 + SiH2Cl2 → RhClF5 + SiH2ClF (RhF6 as a quartet) (RhClF5 as a quartet)", "ωB97M-V": -97.3, "PW6B95-D3(BJ)": -91.1, "PBE0-D3(BJ)": -76.8, "r²SCAN-D4": -73.9}, {"member": "RuF5 + SiH2Cl2 → RuClF4 + SiH2ClF (RuF5 as a quartet) (RuClF4 as a quartet)", "note": "Its own record has doubts.", "ωB97M-V": -104.1, "PW6B95-D3(BJ)": -110.6, "PBE0-D3(BJ)": -103.4, "r²SCAN-D4": -102.3}, {"member": "RuOF4 + SiH2Cl2 → RuOClF3 + SiH2ClF", "note": "Its own record has doubts.", "ωB97M-V": -81.2, "PW6B95-D3(BJ)": -86.9, "PBE0-D3(BJ)": -81.1, "r²SCAN-D4": -79.7}, {"member": "SiF4 + SiH2Cl2 → SiClF3 + SiH2ClF", "ωB97M-V": 9.0, "PW6B95-D3(BJ)": 10.7, "PBE0-D3(BJ)": 11.8, "r²SCAN-D4": 10.2}, {"member": "TaF5 + SiH2Cl2 → TaClF4 + SiH2ClF", "ωB97M-V": -12.3, "PW6B95-D3(BJ)": -15.8, "PBE0-D3(BJ)": -11.5, "r²SCAN-D4": -13.8}, {"member": "TiF4 + SiH2Cl2 → TiClF3 + SiH2ClF", "ωB97M-V": -14.8, "PW6B95-D3(BJ)": -18.3, "PBE0-D3(BJ)": -13.3, "r²SCAN-D4": -18.0}, {"member": "WF6 + SiH2Cl2 → WClF5 + SiH2ClF", "ωB97M-V": -1.9, "PW6B95-D3(BJ)": -9.5, "PBE0-D3(BJ)": -4.7, "r²SCAN-D4": -6.6}, {"member": "WOF4 + SiH2Cl2 → WOClF3 + SiH2ClF", "note": "Its own record has doubts.", "ωB97M-V": -16.8, "PW6B95-D3(BJ)": -21.6, "PBE0-D3(BJ)": -17.4, "r²SCAN-D4": -18.3}, {"member": "ZrF4 + SiH2Cl2 → ZrClF3 + SiH2ClF", "ωB97M-V": -20.6, "PW6B95-D3(BJ)": -22.3, "PBE0-D3(BJ)": -18.6, "r²SCAN-D4": -22.2}], "agreement": {"margin": 4.0, "all methods": {"on_each_member's_sign": {"agree": 20, "disagree": 0, "too_close_to_tell": 1}, "on_each_pair's_order": {"agree": 177, "disagree": 4, "too_close_to_tell": 29}}, "PW6B95-D3(BJ) against ωB97M-V": {"on_each_member's_sign": {"agree": 20, "disagree": 0, "too_close_to_tell": 1}, "on_each_pair's_order": {"agree": 180, "disagree": 1, "too_close_to_tell": 29}, "mean_difference": -3.82, "mean_absolute_difference_as_percent_of_the_mean_size": 10.5, "mean_absolute_difference_in_changes_between_members_as_percent_of_their_mean_size": 10.4}, "PBE0-D3(BJ) against ωB97M-V": {"on_each_member's_sign": {"agree": 20, "disagree": 0, "too_close_to_tell": 1}, "on_each_pair's_order": {"agree": 184, "disagree": 1, "too_close_to_tell": 25}, "mean_difference": 1.37, "mean_absolute_difference_as_percent_of_the_mean_size": 6.4, "mean_absolute_difference_in_changes_between_members_as_percent_of_their_mean_size": 10.0}, "r²SCAN-D4 against ωB97M-V": {"on_each_member's_sign": {"agree": 20, "disagree": 0, "too_close_to_tell": 1}, "on_each_pair's_order": {"agree": 186, "disagree": 3, "too_close_to_tell": 21}, "mean_difference": -0.0429, "mean_absolute_difference_as_percent_of_the_mean_size": 7.9, "mean_absolute_difference_in_changes_between_members_as_percent_of_their_mean_size": 12.2}}}, {"quantity": "the enthalpy of the fastest path's highest saddle over the free reactants at 298 K, in kJ/mol", "methods_and_checks": ["Single points in def2-TZVPD in PySCF, on ωB97X-D3(BJ) structures (or in a few cases ωB97X-V's) that the learned potential OrbMol-v2 proposed, with harmonic thermal terms. Each is one reaction of free molecules in the gas, which was listed by rule, and the pair may react faster in another way. Against measurements on small molecules, ωB97M-V missed three of our five marks. Its reaction enthalpies are off by 7 kJ/mol on average (8%) in 27 cases with no transition metal, which passed, and by 20 (24%) in 14 with one, which missed. Its 16 rates of abstraction are off threefold on average, which passed. Its 12 other rates are off twentyfold, and their changes between like cases by 106%, which missed. The worst are its only two of transition metals: Ti(NMe2)4 with NH3 is ten million times too slow, for no known reason, and Fe(CO)4 with H2, which changes spin, 20,000 times too fast. Its 20 activation energies are off by 7 kJ/mol (42%), which missed. In that order CCSD(T), which lacks that Ti case, is off by 6%, 16%, elevenfold, eightfold and 21%. Four more cases have no calculated rate. Nearly all the rates are of silanes and germanes, and none is of Mo, W, Ru, Rh or Ir, nor of an exchange between centres, a silylation, an addition to an oxo or a transfer of O."], "members": [{"member": "AlF3 + SiH2Cl2 → AlClF2 + SiH2ClF", "note": "Its own record has doubts.", "ωB97M-V": -20.2, "PW6B95-D3(BJ)": -22.8, "PBE0-D3(BJ)": -19.4, "r²SCAN-D4": -23.6}, {"member": "GaF3 + SiH2Cl2 → GaClF2 + SiH2ClF", "note": "Its own record has doubts.", "ωB97M-V": -35.4, "PW6B95-D3(BJ)": -35.0, "PBE0-D3(BJ)": -32.3, "r²SCAN-D4": -38.9}, {"member": "HfF4 + SiH2Cl2 → HfClF3 + SiH2ClF", "ωB97M-V": 23.5, "PW6B95-D3(BJ)": 23.9, "PBE0-D3(BJ)": 29.3, "r²SCAN-D4": 24.3}, {"member": "MoF5 + SiH2Cl2 → MoClF4 + SiH2ClF", "ωB97M-V": 9.1, "PW6B95-D3(BJ)": 7.0, "PBE0-D3(BJ)": 13.2, "r²SCAN-D4": 6.6}, {"member": "MoF6 + SiH2Cl2 → MoClF5 + SiH2ClF", "ωB97M-V": 101.2, "PW6B95-D3(BJ)": 92.8, "PBE0-D3(BJ)": 104.2, "r²SCAN-D4": 97.7}, {"member": "MoO2F2 + SiH2Cl2 → MoO2ClF + SiH2ClF", "ωB97M-V": 45.2, "PW6B95-D3(BJ)": 41.5, "PBE0-D3(BJ)": 47.2, "r²SCAN-D4": 45.3}, {"member": "MoOF4 + SiH2Cl2 → MoOClF3 + SiH2ClF", "ωB97M-V": 47.3, "PW6B95-D3(BJ)": 44.7, "PBE0-D3(BJ)": 52.2, "r²SCAN-D4": 49.9}, {"member": "NbF5 + SiH2Cl2 → NbClF4 + SiH2ClF", "ωB97M-V": 38.0, "PW6B95-D3(BJ)": 37.7, "PBE0-D3(BJ)": 44.8, "r²SCAN-D4": 39.9}, {"member": "PtF6 + SiH2Cl2 → PtClF5 + SiH2ClF (PtF6 as a triplet) (PtClF5 as a triplet)", "note": "Its own record has doubts.", "ωB97M-V": -72.5, "PW6B95-D3(BJ)": -51.5, "PBE0-D3(BJ)": -27.3, "r²SCAN-D4": 4.8}, {"member": "ReF6 + SiH2Cl2 → ReClF5 + SiH2ClF", "note": "Its own record has doubts.", "ωB97M-V": 102.6, "PW6B95-D3(BJ)": 95.5, "PBE0-D3(BJ)": 105.6, "r²SCAN-D4": 100.3}, {"member": "RuF5 + SiH2Cl2 → RuClF4 + SiH2ClF (RuF5 as a quartet) (RuClF4 as a quartet)", "note": "Its own record has doubts.", "ωB97M-V": -57.5, "PW6B95-D3(BJ)": -58.4, "PBE0-D3(BJ)": -53.0, "r²SCAN-D4": -61.2}, {"member": "SiF4 + SiH2Cl2 → SiClF3 + SiH2ClF", "ωB97M-V": 146.8, "PW6B95-D3(BJ)": 144.1, "PBE0-D3(BJ)": 148.5, "r²SCAN-D4": 146.4}, {"member": "TaF5 + SiH2Cl2 → TaClF4 + SiH2ClF", "ωB97M-V": 27.8, "PW6B95-D3(BJ)": 28.3, "PBE0-D3(BJ)": 35.7, "r²SCAN-D4": 31.4}, {"member": "TiF4 + SiH2Cl2 → TiClF3 + SiH2ClF", "ωB97M-V": 60.3, "PW6B95-D3(BJ)": 56.8, "PBE0-D3(BJ)": 62.8, "r²SCAN-D4": 55.7}, {"member": "WF6 + SiH2Cl2 → WClF5 + SiH2ClF", "ωB97M-V": 118.3, "PW6B95-D3(BJ)": 111.1, "PBE0-D3(BJ)": 121.0, "r²SCAN-D4": 114.4}, {"member": "WOF4 + SiH2Cl2 → WOClF3 + SiH2ClF", "note": "Its own record has doubts.", "ωB97M-V": 45.5, "PW6B95-D3(BJ)": 44.1, "PBE0-D3(BJ)": 50.9, "r²SCAN-D4": 48.7}, {"member": "ZrF4 + SiH2Cl2 → ZrClF3 + SiH2ClF", "ωB97M-V": 28.3, "PW6B95-D3(BJ)": 28.1, "PBE0-D3(BJ)": 33.1, "r²SCAN-D4": 28.3}], "agreement": {"margin": 4.0, "all methods": {"on_each_member's_sign": {"agree": 16, "disagree": 1}, "on_each_pair's_order": {"agree": 125, "disagree": 3, "too_close_to_tell": 8}}, "PW6B95-D3(BJ) against ωB97M-V": {"on_each_member's_sign": {"agree": 17, "disagree": 0}, "on_each_pair's_order": {"agree": 129, "disagree": 1, "too_close_to_tell": 6}, "mean_difference": -1.2, "mean_absolute_difference_as_percent_of_the_mean_size": 6.6, "mean_absolute_difference_in_changes_between_members_as_percent_of_their_mean_size": 8.0}, "PBE0-D3(BJ) against ωB97M-V": {"on_each_member's_sign": {"agree": 17, "disagree": 0}, "on_each_pair's_order": {"agree": 127, "disagree": 2, "too_close_to_tell": 7}, "mean_difference": 6.36, "mean_absolute_difference_as_percent_of_the_mean_size": 11.0, "mean_absolute_difference_in_changes_between_members_as_percent_of_their_mean_size": 9.8}, "r²SCAN-D4 against ωB97M-V": {"on_each_member's_sign": {"agree": 16, "disagree": 1}, "on_each_pair's_order": {"agree": 126, "disagree": 3, "too_close_to_tell": 7}, "mean_difference": 3.63, "mean_absolute_difference_as_percent_of_the_mean_size": 12.0, "mean_absolute_difference_in_changes_between_members_as_percent_of_their_mean_size": 17.3}}}]}